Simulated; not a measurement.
{"reaction": "RuOF4 + HF → Ru(OH)F5", "what": "Addition in the gas: the H–F bond of HF adds across Ru=O, with F going to Ru.", "about": "One reaction of two uncharged molecules in the gas. The first is a precursor for atomic layer or chemical vapour deposition, a fragment of one or the product of its earlier exchanges, and the other a co-reactant, etchant, by-product or radical that it may meet. Such reactions run where doses overlap, and are only analogues of those on a surface. The reaction was listed by rule, so the same pair may react faster in another way, and its molecules may never have been made. Each is taken as a monomer, though some, such as BH3 and many of Al's, dimerise. Formulas show which atoms are joined, and no multiple bonds.", "method": {"program": "PySCF 2.15.1, in Gaussian basis sets with density fitting. Elements beyond Kr have scalar-relativistic core potentials, and lighter ones no relativity.", "search": "The learned potential OrbMol-v2 searched each molecule's shapes, conformers and spins. It sought the path from random guesses with the bonds half made, and by drawing the free molecules together, and followed each saddle down on both sides. Isomers of one complex are taken to interconvert freely.", "structures": "The lowest few forms of each molecule and the lowest path's saddles were relaxed in ωB97X-D3(BJ), in def2-TZVP with def2-SVP on C and H. So were that path's intermediates, and the reactants' complex and the deepest one where the potential binds them by over 34 kJ/mol, in one whole spin. That functional also gave the harmonic vibrations (by finite differences), the dipoles, the Mayer bond orders and the Hirshfeld charges, whose free atoms are spherical, spin-restricted Hartree–Fock ones.", "energies": "Single points on those structures in def2-TZVPD, with no counterpoise correction. ωB97M-V is the main method, and each molecule has the spin that is lowest in it. Open shells are unrestricted, and so is a singlet saddle, pair's complex or molecule with a partly filled d shell, where ωB97X-D3(BJ) finds that lower. Those states were tested for stability only in that functional, from which the others start. The d⁰ molecules of Cr, Ru and Os were tested too, unless a doubt says otherwise, but are taken as open shells only where all four functionals prefer that by 8 kJ/mol or more, since exact exchange favours it. Other singlet molecules are restricted and untested. r²SCAN has no exact exchange, and usually puts barriers too low. Spin–orbit coupling is left out, but for the levels of free O, OH and halogen atoms, which are from separate first-order PBE0 runs in our DFT code.", "thermal_terms": "Ideal gases at 1 bar, of rigid rotors with unscaled harmonic vibrations, each in one conformer. The entropy of modes under about 100 cm⁻¹ is damped by Grimme's formula. All the methods share these terms.", "rates": "Transition-state theory from the free reactants over each saddle, with Eckart's tunnelling. That is in series with their meeting, as hard spheres 5 Å across, and with the products' parting, by detailed balance with such a meeting (or for a single product, with its falling apart at kT/h). They're forward rates, in the limit of high pressure, with any complex in a steady state. An error of 10 kJ/mol changes one eightfold at 300 °C. The shared entropies' error can be tenfold too, and isn't in the spread."}, "known_errors": ["Against measurements on small molecules, ωB97M-V missed three of our five marks. Its reaction enthalpies are off by 7 kJ/mol on average (8%) in 27 cases with no transition metal, which passed, and by 20 (24%) in 14 with one, which missed. Its 16 rates of abstraction are off threefold on average, which passed. Its 12 other rates are off twentyfold, and their changes between like cases by 106%, which missed. The worst are its only two of transition metals: Ti(NMe2)4 with NH3 is ten million times too slow, for no known reason, and Fe(CO)4 with H2, which changes spin, 20,000 times too fast. Its 20 activation energies are off by 7 kJ/mol (42%), which missed. In that order CCSD(T), which lacks that Ti case, is off by 6%, 16%, elevenfold, eightfold and 21%. Four more cases have no calculated rate. Nearly all the rates are of silanes and germanes, and none is of Mo, W, Ru, Rh or Ir, nor of an exchange between centres, a silylation, an addition to an oxo or a transfer of O.", "In 47 random cases with a rate, most of them small, a separate search from other random starts gave one over ten times higher in 1 (2%), by 300,000 times, and over ten times lower in 2.", "DFT refines only the potential's lowest saddle for a stage, unless that fails. "], "molecules": {"RuOF4": {"spin": "singlet", "other_spins_over_it_kJ_mol": {"triplet": {"ωB97M-V": 39.7, "PW6B95-D3(BJ)": 29.9, "PBE0-D3(BJ)": 22.1, "r²SCAN-D4": 12.0}}, "charges_e": ["Ru +1.00"], "dipole_D": 2.36, "symmetry_number": 4}, "HF": {"spin": "singlet", "reacting_bonds": ["H–F 0.93 Å, order 0.97"], "dipole_D": 1.9, "symmetry_number": 1}, "Ru(OH)F5": {"spin": "triplet", "other_spins_over_it_kJ_mol": {"singlet, as one determinant that mixes spins (⟨S²⟩ is 1.01 in ωB97M-V), so the pure spin's gap can be twice this": {"ωB97M-V": 37.0, "PW6B95-D3(BJ)": 23.2, "PBE0-D3(BJ)": 24.5, "r²SCAN-D4": 18.8}}, "reacting_bonds": ["Ru–F 1.85 Å, order 0.84", "H–O 0.99 Å, order 0.91"], "charges_e": ["Ru +0.93"], "dipole_D": 4.08, "symmetry_number": 1}}, "the_parted_bond_in_the_product": "H–F 2.28 Å, order 0.00", "reaction_enthalpy_at_298_K_kJ_mol": {"ωB97M-V": 82.2, "PW6B95-D3(BJ)": 76.0, "PBE0-D3(BJ)": 64.0, "r²SCAN-D4": 24.2, "range": "58.0 kJ/mol, 94% of their mean size", "signs": "agree"}, "of_which_zero_point_kJ_mol": 2.2, "reaction_entropy_at_298_K_J_mol_K": -106.1, "ωB97M-V_reaction_free_energy_at_1_bar_kJ_mol": {"100 °C": 121.9, "200 °C": 132.4, "300 °C": 142.7, "400 °C": 152.8}, "paths": [{"whole_spin": "singlet", "tries": 192, "path": "The lowest found. A lower one may exist.", "stages": [{"saddle_between": "the reactants' complex and the product, by descents in DFT", "imaginary_mode_cm-1": "1211i", "enthalpy_over_the_free_reactants_at_298_K_kJ_mol": {"ωB97M-V": 172.5, "PW6B95-D3(BJ)": 156.5, "PBE0-D3(BJ)": 145.0, "r²SCAN-D4": 105.2, "range": "67.3 kJ/mol, 46% of their mean size", "signs": "agree"}, "of_which_zero_point_kJ_mol": -2.1, "entropy_at_298_K_J_mol_K": -130.6, "parting": ["H–F 1.27 Å, order 0.35"], "forming": ["Ru–F 2.03 Å, order 0.58", "H–O 1.15 Å, order 0.56"], "charge_on_the_first_reactants_atoms_e": 0.04, "spin_on_them": 0.02, "structure_Å": "Ru 0.00 0.00 0.00; F 1.30 0.10 1.23; F 0.27 1.79 -0.38; F 0.91 -0.21 -1.55; F -0.02 -1.80 0.30; O -1.46 0.47 0.81; F -1.59 -0.25 -1.24; H -2.05 0.14 -0.12"}]}, {"whole_spin": "triplet", "tries": 192, "path": "The lowest found. A lower one may exist.", "stages": [{"saddle_between": "the reactants' complex and the product, by descents in DFT", "imaginary_mode_cm-1": "1023i", "enthalpy_over_the_free_reactants_at_298_K_kJ_mol": {"ωB97M-V": 122.7, "PW6B95-D3(BJ)": 122.8, "PBE0-D3(BJ)": 106.2, "r²SCAN-D4": 83.3, "range": "39.5 kJ/mol, 36% of their mean size", "signs": "agree"}, "of_which_zero_point_kJ_mol": -5.8, "entropy_at_298_K_J_mol_K": -124.4, "parting": ["H–F 1.17 Å, order 0.46"], "forming": ["Ru–F 2.03 Å, order 0.51", "H–O 1.25 Å, order 0.46"], "charge_on_the_first_reactants_atoms_e": 0.02, "spin_on_them": 1.98, "structure_Å": "Ru 0.00 0.00 0.00; F 0.23 1.81 -0.10; F -0.22 -1.80 0.25; F 1.65 -0.28 -0.71; F -0.90 -0.03 -1.56; O -1.51 0.30 1.17; F 0.59 0.11 1.94; H -0.57 0.26 1.99"}]}], "rates": {"whole_spin": "triplet", "°C": [100, 200, 300, 400], "log10_rate_constant_cm3_per_molecule_and_s": {"ωB97M-V": [-29.8, -26.0, -23.6, -21.8], "PW6B95-D3(BJ)": [-29.8, -26.0, -23.6, -21.8], "PBE0-D3(BJ)": [-27.4, -24.2, -22.0, -20.5], "r²SCAN-D4": [-24.2, -21.7, -20.0, -18.7], "range": [5.6, 4.3, 3.6, 3.1]}, "ωB97M-V_log10_chance_per_collision": [-20.5, -16.8, -14.4, -12.6], "ωB97M-V_limited_at_300_°C_by": "a saddle", "ωB97M-V_tunnelling_factor_at_the_highest_saddle": [2.1, 1.5, 1.3, 1.2]}, "doubts": ["A single product has to lose its energy in collisions, so at a reactor's low pressure the rate can be far lower, or the product may fall apart in another way.", "Some of these results are doubtful; see the notes after them."], "notes_on_the_results": {"doubts": ["Ru(OH)F5 mixes spins (⟨S²⟩ is 2.82 in ωB97M-V, for 2), so one determinant describes it poorly, and nothing was projected out.", "The singlet saddle mixes spins (⟨S²⟩ is 0.98 in ωB97M-V, for 0), so one determinant describes it poorly, and nothing was projected out.", "The triplet saddle mixes spins (⟨S²⟩ is 2.87 in ωB97M-V, for 2), so one determinant describes it poorly, and nothing was projected out.", "The rate is the triplet path's, which the reactants in their lowest spins can reach only by a change of spin. That crossing wasn't calculated, and can make it far slower.", "The singlet path, which the reactants enter with no crossing, gives a log10 rate constant of -28.4 at 300 °C in ωB97M-V, which is what would remain if they never crossed on the way in."]}, "run_times": ["search over shapes, conformers and spins, with the learned potential OrbMol-v2, 3 runs (2 to 8 atoms): 12 to 46 s each on 4 vCPUs (AMD EPYC).", "ωB97X-D3(BJ) relaxations and vibrations, and single points in four functionals, in PySCF, 2 runs (6 to 8 atoms): 3,253 to 3,409 s each on 16 vCPUs (AMD EPYC).", "ωB97X-D3(BJ) relaxations and vibrations, and single points in four functionals, in PySCF (2 atoms): 10 s on 4 vCPUs (AMD EPYC).", "search for a reaction's path, with the learned potential OrbMol-v2, 4 runs (8 atoms): 138 to 306 s each on 16 vCPUs (AMD EPYC).", "ωB97X-D3(BJ) saddle search and vibrations, and single points in four functionals, in PySCF, 2 runs (8 atoms): 3,213 to 5,284 s each on 8 vCPUs (Intel Xeon)."]}